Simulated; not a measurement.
{"property": "how strain changes a point defect's energies", "host": "4H-SiC", "formula": "SiC", "defect": "F on a site of C paired with a vacancy of Si", "symbol": "F_C–v_Si", "method": "Plane-wave PAW DFT, in a supercell of 400 sites with one k-point at Γ, Gaussian smearing of 0.01 eV and no symmetry, at 0 K and without vibrations, dispersion or spin–orbit coupling. Each charge starts from its own lowest site, structure and spin, which a search of many sites, rebonded shapes and random moves had found in r²SCAN and HSE06, without strain and with an older build. HSE06 relaxed the atoms to 0.005 eV/Å without strain, and to 0.01 at each strain of the series. DD-r²SCAN and r²SCAN each moved the atoms again, without strain. Each method has its own lattice and elastic constants, and its cutoff's middle is 510 eV in HSE06, 570 eV in DD-r²SCAN and 570 eV in r²SCAN. DD-r²SCAN is a dielectric-dependent global hybrid on r²SCAN, whose 15.1% of exact exchange is the inverse of r²SCAN's optical permittivity. G₀W₀ gives only the slope of the host's gap, on r²SCAN's orbitals and lattice and among 6×6×2 k-points. Each relaxed cell was searched for lower electronic states, with an open shell's net spin held. A strained one starts from the unstrained structure and magnetic order, so another form may come lower under strain. Dipoles come from the stress less the perfect supercell's, averaged over the defect's own symmetry. Charged formation energies have Kumagai and Oba's correction, with r²SCAN's static permittivity and its slope in the strain. Their dipoles take the band edge's own slope, in place of the program's estimated offset.", "known_error": "Against measurements, and as a share of their mean size, HSE06 missed the volumes of 12 dopants in Si, Ge, GaAs and diamond by 20% on average, the pressure shifts of 16 levels in Si, Ge, GaAs and InP by 19%, and the traceless dipoles of 6 defects in Si and diamond by 26%, with every clear sign right. Most of those levels' shifts are largely the band's own. No other host was checked, and so no oxide or nitride.", "definitions": "Strain and stress are positive in tension. The conventional cell's a lies along x and its b in the plane of x and y, and tensors are listed as xx, yy, zz, yz, xz and xy. The elastic dipole is minus the formation energy's slope in the strain, with the atoms' chemical potentials fixed. The relaxation volume is that energy's slope in the pressure, where 1 Å³ is 6.24 meV/GPa. It's the crystal's change of volume at a fixed number of sites. An atom's listed neighbours are only its nearest, and may leave out bonds that are over about a tenth longer. So these volumes and the series leave out the new site that a vacancy's atom may take elsewhere, which its formation volume and enthalpy would include. A charged defect's values depend on where its electrons go, and have the Fermi level tied to the valence band's top unless they name the conduction band. Where a strain splits either edge, dipoles and slopes take its mean, while the series takes the highest valence state and the lowest conduction one. Under biaxial strain the crystal is a film on the named plane with a free face, and under uniaxial stress a bar along the named direction with free sides, both by linear elasticity. Slopes are for the printed orientation under each equivalent plane or direction. The series takes at each sign the one that lowers the energy most, as if the defect could turn. Each charge is oriented and turned by itself, so the difference of two charges' printed slopes needn't be a level's. The values hold only for the printed form and its copies under the host's symmetry. Any form on an unlike site or along an unlike bond (basal instead of along c, or the reverse) wasn't strained, though it can lie close in energy and have slopes of the other sign.", "notes": ["By the search it can also take the charge -3, -2 and +2, at which it wasn't strained.", "At a biaxial strain of +1% in HSE06, the charge 0 may have changed its form, as an atom moved 0.32 Å and its energy is 25 meV lower than the stresses account for.", "At a biaxial strain of +2% in HSE06, the charge 0 may have changed its form, as an atom moved 0.35 Å.", "At a biaxial strain of +2% in HSE06, the charge -1 may have changed its form, as an atom moved 0.33 Å and its energy is 35 meV lower than the stresses account for."], "host_crystal": {"space_group": "P6_3mc", "a_b_c_Å": {"HSE06": [3.073, 3.073, 10.056], "DD-r²SCAN": [3.069, 3.069, 10.048], "r²SCAN": [3.078, 3.078, 10.077]}, "volume_per_atom_Å3": {"HSE06": 10.28, "DD-r²SCAN": 10.25, "r²SCAN": 10.33}, "bulk_modulus_GPa": {"HSE06": 232, "DD-r²SCAN": 235, "r²SCAN": 227}, "elastic_constants_in_HSE06_GPa": {"C11": 528, "C12": 115, "C13": 57, "C33": 577, "C44": 171, "C66": 207}, "band_gap_eV": {"HSE06": 3.15, "DD-r²SCAN": 3.51, "r²SCAN": 2.61}, "gap_under_pressure_meV_per_GPa": {"HSE06": 2.3, "DD-r²SCAN": 3.0, "r²SCAN": 2.3, "G₀W₀": 4.4}, "dipole_to_add_per_unit_charge_for_the_conduction_band_in_HSE06_eV": [-2.6, -2.6, 6.8, 0.0, 0.0, 0.0]}, "states": [{"charge": 1, "net_spin_μB": 2, "structure_in_HSE06": {"point_group_within_0.04_Å": "m", "in_words": "One F has 2 Si at 1.88 Å, and lies 0.33 Å from a site of C, which in the perfect crystal has 4 neighbours at a mean 1.88 Å. A site of Si, which in the perfect crystal has 4 neighbours at a mean 1.89 Å, is empty, with 3 C at 2.00 to 2.04 Å and 1 F at 2.13 Å from its middle. The host's other largest moves are Si by 0.45 Å. The largest moments, in μB, are 0.46 on C, 0.42 on C and 0.42 on C.", "nearest_atoms_Å": ["F 0.90 -0.52 -0.25", "Si 0.66 -2.30 0.32", "Si 2.32 0.58 0.32", "C -2.54 -0.42 -0.42", "C -0.91 2.41 -0.42", "C -0.90 0.52 2.28", "Si 0.63 -0.36 -2.72"]}, "Bader_charges_and_volumes_in_HSE06": "F -0.94 e and 12.5 Å³; the perfect host's C -2.87 e and 16.3 Å³; the perfect host's Si +2.87 e and 4.3 Å³", "elastic_dipole_eV": {"HSE06": [6.8, 3.7, 3.0, -0.1, 0.1, -2.7], "DD-r²SCAN": [6.5, 3.3, 3.1, -0.2, 0.3, -2.8], "r²SCAN": [6.5, 3.7, 3.2, -0.2, 0.3, -2.5]}, "relaxation_volume_Å3": {"HSE06": 3.1, "DD-r²SCAN": 2.9, "r²SCAN": 3.2}, "relaxation_volume_with_the_Fermi_level_at_the_conduction_band_Å3": {"HSE06": 3.5, "DD-r²SCAN": 3.4, "r²SCAN": 3.5}, "slopes_of_the_formation_energy": {"meV_per_%_of_biaxial_strain": {"(0 0 1)": {"HSE06": -98, "DD-r²SCAN": -92, "r²SCAN": -97}}, "meV_per_%_of_strain_under_uniaxial_stress": {"[1 0 0], [0 1 0]": {"HSE06": -58, "DD-r²SCAN": -56, "r²SCAN": -56}, "[1 1 0]": {"HSE06": -1, "DD-r²SCAN": 2, "r²SCAN": -5}}}}, {"charge": 0, "net_spin_μB": 1, "structure_in_HSE06": {"point_group_within_0.04_Å": "1", "in_words": "One F has 2 Si at 1.89 to 1.95 Å, and lies 0.29 Å from a site of C, which in the perfect crystal has 4 neighbours at a mean 1.88 Å. A site of Si, which in the perfect crystal has 4 neighbours at a mean 1.88 Å, is empty, with 3 C at 2.00 to 2.07 Å and 1 F at 2.13 Å from its middle. The host's other largest moves are Si by 0.32 Å. The largest moments, in μB, are 0.52 on C.", "nearest_atoms_Å": ["F 0.89 0.52 -0.28", "Si 0.66 2.29 0.36", "Si 2.34 -0.61 0.36", "C -0.88 -0.50 2.28", "C -0.90 -2.44 -0.41", "C -2.58 0.45 -0.41", "Si 0.64 0.35 -2.55"]}, "Bader_charges_and_volumes_in_HSE06": "F -0.93 e and 12.4 Å³", "elastic_dipole_eV": {"HSE06": [5.1, 2.8, 7.7, 1.0, 0.3, 2.7], "DD-r²SCAN": [4.7, 2.6, 8.1, 1.1, 0.5, 2.6], "r²SCAN": [4.7, 2.2, 8.2, 1.1, 0.6, 2.8]}, "relaxation_volume_Å3": {"HSE06": 3.6, "DD-r²SCAN": 3.5, "r²SCAN": 3.6}, "slopes_of_the_formation_energy": {"meV_per_%_of_biaxial_strain": {"(0 0 1)": {"HSE06": -64, "DD-r²SCAN": -58, "r²SCAN": -55}}, "meV_per_%_of_strain_under_uniaxial_stress": {"[1 0 0]": {"HSE06": -39, "DD-r²SCAN": -36, "r²SCAN": -37}, "[1 1 0]": {"HSE06": -46, "DD-r²SCAN": -44, "r²SCAN": -44}, "[0 1 0]": {"HSE06": 9, "DD-r²SCAN": 10, "r²SCAN": 15}}}}, {"charge": -1, "net_spin_μB": 0, "structure_in_HSE06": {"point_group_within_0.1_Å": "m", "in_words": "One F has 2 Si at 1.91 Å, and lies 0.29 Å from a site of C, which in the perfect crystal has 4 neighbours at a mean 1.88 Å. A site of Si, which in the perfect crystal has 4 neighbours at a mean 1.88 Å, is empty, with 3 C at 2.03 to 2.07 Å and 1 F at 2.13 Å from its middle. The host's other largest moves are Si by 0.33 Å.", "nearest_atoms_Å": ["F 0.89 0.52 -0.28", "Si 0.64 2.30 0.35", "Si 2.31 -0.60 0.35", "C -0.88 -0.51 2.30", "C -0.89 -2.46 -0.42", "C -2.57 0.46 -0.42", "Si 0.61 0.35 -2.56"]}, "Bader_charges_and_volumes_in_HSE06": "F -0.94 e and 12.4 Å³", "elastic_dipole_eV": {"HSE06": [4.5, 4.2, 10.3, 0.3, 0.6, 0.3], "DD-r²SCAN": [4.1, 3.9, 10.7, 0.5, 0.8, 0.2], "r²SCAN": [4.1, 3.9, 10.3, 0.4, 0.7, 0.2]}, "relaxation_volume_Å3": {"HSE06": 4.4, "DD-r²SCAN": 4.3, "r²SCAN": 4.3}, "relaxation_volume_with_the_Fermi_level_at_the_conduction_band_Å3": {"HSE06": 4.0, "DD-r²SCAN": 3.8, "r²SCAN": 4.0}, "slopes_of_the_formation_energy": {"meV_per_%_of_biaxial_strain": {"(0 0 1)": {"HSE06": -67, "DD-r²SCAN": -61, "r²SCAN": -62}}, "meV_per_%_of_strain_under_uniaxial_stress": {"[1 0 0], [1 1 0]": {"HSE06": -28, "DD-r²SCAN": -26, "r²SCAN": -26}, "[0 1 0]": {"HSE06": -23, "DD-r²SCAN": -22, "r²SCAN": -23}}}}], "levels": [{"transition": "(+1/0)", "notes": ["These charges' lowest forms are different centres, on unlike sites, along unlike axes or with their parts exchanged. So this level and its shifts hold only if the defect can move from one to the other."], "above_the_valence_band_eV": {"HSE06": 1.74, "DD-r²SCAN": 1.91, "r²SCAN": 1.36}, "growth_of_its_distance_from_the_valence_band_meV_per_GPa": {"HSE06": 3, "DD-r²SCAN": 4, "r²SCAN": 3}, "growth_of_its_distance_from_the_conduction_band_meV_per_GPa": {"HSE06": -1, "DD-r²SCAN": -1, "r²SCAN": 0}}, {"transition": "(0/-1)", "above_the_valence_band_eV": {"HSE06": 2.07, "DD-r²SCAN": 2.26, "r²SCAN": 1.73}, "growth_of_its_distance_from_the_valence_band_meV_per_GPa": {"HSE06": 5, "DD-r²SCAN": 5, "r²SCAN": 5}, "growth_of_its_distance_from_the_conduction_band_meV_per_GPa": {"HSE06": -3, "DD-r²SCAN": -2, "r²SCAN": -2}}], "agreement_of_the_methods": "Each of the defect's volumes and slopes has 3 methods. Of the 15 that aren't close to zero, they agree on every sign, and their range is a median 6% of the largest size. They agree on the order of the charges' volumes.", "series_in_HSE06": {"hydrostatic_pressure": {"volume_change_%": [-1.5, 0.0, 1.5], "pressure_GPa": [3.6, 0.0, -3.38], "band_gap_eV": [3.153, 3.146, 3.138], "charge_+1": {"change_in_formation_energy_meV": [60, 0, -75], "the_same_at_the_conduction_band_meV": [67, 0, -83], "mean_distance_from_F_to_its_2_nearest_Si_Å": [1.881, 1.883, 1.886], "mean_distance_from_an_empty_site_of_Si_to_its_neighbours_Å": [2.018, 2.045, 2.071]}, "charge_0": {"change_in_formation_energy_meV": [69, 0, -87], "mean_distance_from_F_to_its_2_nearest_Si_Å": [1.941, 1.923, 1.918], "mean_distance_from_an_empty_site_of_Si_to_its_neighbours_Å": [2.035, 2.062, 2.089]}, "charge_-1": {"change_in_formation_energy_meV": [85, 0, -103], "mean_distance_from_F_to_its_2_nearest_Si_Å": [1.921, 1.911, 1.907], "mean_distance_from_an_empty_site_of_Si_to_its_neighbours_Å": [2.046, 2.073, 2.1]}, "(+1/0)_between_different_centres_above_the_valence_band_eV": [1.747, 1.738, 1.727], "(0/-1)_above_the_valence_band_eV": [2.088, 2.073, 2.057]}, "biaxial_strain_on_(0 0 1)": {"strain_%": [-2.0, -1.0, 0.0, 1.0, 2.0], "stress_GPa": [-13.7, -6.58, 0.0, 6.06, 11.62], "volume_change_per_unit_strain": 1.8, "band_gap_eV": [2.986, 3.073, 3.146, 3.145, 3.042], "rise_of_the_valence_top_beyond_its_mean_slope_meV": [13, 3, 0, 64, 161], "charge_+1": {"change_in_formation_energy_meV": [133, 84, 0, -55, -110], "the_same_at_the_conduction_band_meV": [-27, 11, 0, -56, -214], "mean_distance_from_F_to_its_2_nearest_Si_Å": [1.85, 1.866, 1.883, 1.901, 1.919], "mean_distance_from_an_empty_site_of_Si_to_its_neighbours_Å": [1.976, 2.011, 2.045, 2.078, 2.111]}, "charge_0": {"change_in_formation_energy_meV": [20, 38, 0, -132, -306], "mean_distance_from_F_to_its_2_nearest_Si_Å": [1.87, 1.892, 1.923, 2.16, 2.198], "mean_distance_from_an_empty_site_of_Si_to_its_neighbours_Å": [1.984, 2.024, 2.062, 2.095, 2.128]}, "charge_-1": {"change_in_formation_energy_meV": [25, 40, 0, -152, -439], "mean_distance_from_F_to_its_2_nearest_Si_Å": [1.865, 1.886, 1.911, 1.956, 2.209], "mean_distance_from_an_empty_site_of_Si_to_its_neighbours_Å": [1.999, 2.036, 2.073, 2.11, 2.14]}, "(+1/0)_between_different_centres_above_the_valence_band_eV": [1.625, 1.693, 1.738, 1.661, 1.542], "(0/-1)_above_the_valence_band_eV": [2.078, 2.075, 2.073, 2.052, 1.94]}, "uniaxial_stress_along_[1 0 0]_unless_another_is_named": {"strain_%": [-1.0, 0.0, 1.0], "stress_GPa": [-5.12, 0.0, 4.87], "volume_change_per_unit_strain": 0.71, "band_gap_eV": [3.04, 3.146, 3.069], "rise_of_the_valence_top_beyond_its_mean_slope_meV": [55, 0, 50], "charge_+1": {"direction": ["[1 1 0]", null, "[1 0 0]"], "change_in_formation_energy_meV": [43, 0, -16], "the_same_at_the_conduction_band_meV": [-63, 0, -93], "mean_distance_from_F_to_its_2_nearest_Si_Å": [1.867, 1.883, 1.885], "mean_distance_from_an_empty_site_of_Si_to_its_neighbours_Å": [2.031, 2.045, 2.058]}, "charge_0": {"direction": ["[0 1 0]", null, "[1 1 0]"], "change_in_formation_energy_meV": [-28, 0, -55], "mean_distance_from_F_to_its_2_nearest_Si_Å": [1.892, 1.923, 1.924], "mean_distance_from_an_empty_site_of_Si_to_its_neighbours_Å": [2.047, 2.062, 2.077]}, "charge_-1": {"direction": ["[0 1 0]", null, "[1 0 0]"], "change_in_formation_energy_meV": [-45, 0, -88], "mean_distance_from_F_to_its_2_nearest_Si_Å": [1.886, 1.911, 1.914], "mean_distance_from_an_empty_site_of_Si_to_its_neighbours_Å": [2.061, 2.073, 2.089]}, "(+1/0)_between_different_centres_above_the_valence_band_eV": [1.667, 1.738, 1.699], "(0/-1)_above_the_valence_band_eV": [2.056, 2.073, 2.04]}}, "run_times": ["HSE06 relaxation and search for lower states of the perfect supercell, in the DFT code (400 atoms): 40 s on one H200.", "HSE06 relaxation and search for lower states, in the DFT code, 3 runs (399 atoms): 49 to 56 s each on one H100.", "HSE06 relaxations and searches for lower states under strain of the perfect supercell, in the DFT code, 3 runs (400 atoms): 72 to 78 s each on one H200.", "HSE06 relaxations and searches for lower states under strain of the perfect supercell, in the DFT code, 2 runs (400 atoms): 73 to 140 s each on one H100.", "HSE06 relaxations and searches for lower states under strain, in the DFT code, 2 runs (399 atoms): 261 to 322 s each on one H200.", "HSE06 relaxation and search for lower states, in the DFT code, 2 runs (399 atoms): 47 to 53 s each on one H200.", "HSE06 relaxations and searches for lower states under strain, in the DFT code (399 atoms): 340 s on one H100.", "DD-r²SCAN relaxation and search for lower states of the perfect supercell, in the DFT code (400 atoms): 55 s on one H200.", "DD-r²SCAN relaxation and search for lower states, in the DFT code, 3 runs (399 atoms): 56 to 64 s each on one H200.", "r²SCAN relaxation and search for lower states of the perfect supercell, in the DFT code (400 atoms): 135 s on 16 vCPUs (AMD EPYC).", "r²SCAN relaxation and search for lower states, in the DFT code, 3 runs (399 atoms): 226 to 498 s each on 16 vCPUs (AMD EPYC)."]}